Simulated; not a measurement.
{"formula": "Ba4ScRu3O12", "space_group": "R-3m", "property": "magnetic ordering temperature, exchange couplings and magnons", "method": {"name": "r²SCAN linear response, with a classical Monte Carlo", "program": "The DFT code and UppASD 6.0.2"}, "notes": ["These values belong to the calculated collinear order, which may well not be the real one, and another order would have others.", "The spins are turned slightly, with all the electrons free to relax, and the energy is mapped on E = −Σ J e·e over pairs of unit vectors, so a positive J favours parallel spins.", "The model leaves out anisotropy, which can hold a collinear order against a small gain.", "The Curie–Weiss temperature is much rougher than an ordering temperature, and can have the wrong sign where couplings compete.", "A coupling's neighbours are the number of such pairs that an atom of its first site has, on average.", "An element's sites are numbered as they come in the structure.", "The remaining notes are on the crystal's structure and ground state.", "r²SCAN can choose the wrong magnetic order, or give one to a crystal that really has none."], "caution": "Some of these results are doubtful; see the notes after them.", "structure": {"cell": {"a": 5.81, "c": 28.569}, "sites": [["Ba", "6c", 0, 0, 0.1279], ["Ba", "6c", 0, 0, 0.2877], ["Sc", "3a", 0, 0, 0], ["Ru", "3b", 0, 0, 0.5], ["Ru", "6c", 0, 0, 0.4116], ["O", "18h", 0.1561, 0.8439, 0.4562], ["O", "18h", 0.162, 0.838, 0.6251]], "relaxed_in": "r²SCAN", "starting_structure": "a guess, made by putting other elements into another crystal's structure, and relaxing or resizing it with learned potentials"}, "values": {"neel_temperature_K": null, "mean_field_temperature_K": null, "curie_weiss_temperature_K": -353, "model_keeps_the_order": false, "magnon_bandwidth_meV": null, "mean_spins_with_what_they_induce_μB": {"Ru1": 1.11, "Ru2": 2.36}, "chief_couplings": [{"pair": "Ru1–Ru2", "distance_Å": 2.52, "neighbours": 1, "spins": "opposed", "J_meV": -18.6}, {"pair": "Ru1–Ru2", "distance_Å": 2.52, "neighbours": 1, "spins": "parallel", "J_meV": -7.0}, {"pair": "Ru1–Ru2", "distance_Å": 6.33, "neighbours": 12, "spins": "half opposed", "J_meV": {"from": -0.23, "to": 0.27}}, {"pair": "Ru2–Ru2", "distance_Å": 5.05, "neighbours": 1, "spins": "opposed", "J_meV": -62.3}, {"pair": "Ru2–Ru2", "distance_Å": 5.59, "neighbours": 1, "spins": "opposed", "J_meV": -8.2}, {"pair": "Ru2–Ru2", "distance_Å": 5.59, "neighbours": 2, "spins": "parallel", "J_meV": -6.1}, {"pair": "Ru2–Ru2", "distance_Å": 5.81, "neighbours": 6, "spins": "67% opposed", "J_meV": -1.7}, {"pair": "Ru1–Ru1", "distance_Å": 5.81, "neighbours": 2, "spins": "parallel", "J_meV": -1.0}, {"pair": "Ru1–Ru1", "distance_Å": 5.81, "neighbours": 4, "spins": "opposed", "J_meV": 0.0}]}, "ground_state": {"method": "r²SCAN", "program": "dft", "energy_above_hull_meV_per_atom": 0, "magnetic_order": "antiferromagnetic", "kind_of_order_is_decided_in_this_method": false}, "notes_on_the_results": {"notes": ["In this calculation it is an insulator, with a gap of 0.35 eV. That is judged on a k-mesh, between whose points so narrow a gap may close. The moments on O1 (0.12 μB) and O2 (0.16 μB) count as induced, and not as spins. Induced moments are by Hirshfeld's partitioning.", "All of one atom's couplings add up to: Ru1 +9.91, Ru2 +64.8 meV. In such a sum each counts as positive where it favours this order. The model fades them out between 7 and 14 Å, and each sum is of the faded ones, though the chief couplings are given whole. Pairs that the crystal's symmetry relates have different couplings in this order, which no Heisenberg model on a rigid lattice would give. The couplings are therefore averaged, and then add up to: Ru1 +0.68, Ru2 +56.8 meV. In the model, parallel spins lie 58 meV per spin above this order, with the structure held.", "Cooled in UppASD, the model ends in a spiral or canted state, 6.9 meV per spin below this order. That gain is 26.6% of the cooled state's energy. In that state the Ru1–Ru2 pairs at 2.52 Å that are parallel in this order have a mean cosine of −0.10, and the Ru2–Ru2 pairs at 5.59 Å that are parallel in this order have a mean cosine of −0.58. That is for the averaged couplings. With those that were calculated, a small turn lowers this order's energy markedly, so a canted state or another order may lie lower.", "In a classical Monte Carlo (UppASD) the cooled state orders at 35 K, against 294 K in mean field. Since that state isn't the collinear order that was calculated, neither of its temperatures is given as a value. Couplings from small turns may not hold so far from the calculated order, so they suggest only that turning some spins would lower it. Many other orders have almost the same energy, and the order in which the simulated sample began may only be frozen in, so the Monte Carlo's figure is an upper bound.", "The response is on a k-mesh of 54 points, with a smearing of 0.05 eV.", "With the same couplings, quantum spins that all had one S would have mean-field and Curie–Weiss temperatures (S + 1)/S times as large as these classical ones. But the model's moments differ in size, and if the real spins do too, no such factor holds.", "The remaining notes are on the crystal's structure and ground state.", "The magnetic order is undecided, since the states that were compared may fill their orbitals differently.", "In its magnetic order, a distortion shifts atoms by up to 0.04 Å, which is averaged out in the structure that is given.", "Without a U, the gap in r²SCAN of a compound with moments on an open d shell can be several times too narrow.", "The ground state leaves out spin–orbit coupling, which is strong on Ru, and can change or remove the moments, and with them the order and any gap."]}, "run_times": {"this_property": ["r²SCAN single point (40 atoms, 32 k-points, spin-polarised, light settings): 28 s on 16 vCPUs (AMD EPYC).", "r²SCAN single point with exchange couplings (40 atoms, 54 k-points, spin-polarised): 17 min on 16 vCPUs (Intel Xeon).", "UppASD, classical Heisenberg Monte Carlo temperature scan with the model's ground state (6 spins and 368 couplings per cell, supercells of some thousands of spins): 4.4 min on 2 vCPUs (AMD EPYC).", "Together these used 4.9 vCPU-hours."]}}